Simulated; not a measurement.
{"formula": "Mg3Zn2As4", "space_group": "C2/m", "property": "plasma frequency and Fermi velocity", "method": {"name": "r²SCAN", "program": "The DFT code and BoltzTraP2 26.3.1", "known_error": "In our tests on 28 metals, its plasma frequencies missed the measured ones by 13% in the median and were mostly too high, most of all in the magnets Fe and FeSn, at 1.7 and 2.6 times the measured."}, "notes": ["BoltzTraP2 interpolated the bands from 352 irreducible k-points. The sums over the Fermi surface are at 300 K, without spin–orbit coupling. The plasma frequency is Drude's, unscreened. All electrons are taken to have one mean free path λ, which isn't calculated. Correlations that make electrons heavier are left out."], "structure": {"cell": {"a": 14.617, "b": 4.031, "c": 6.828, "beta": 116.83}, "sites": [["Mg", "2a", 0, 0, 0], ["Mg", "4i", 0.1569, 0, 0.7909], ["Zn", "4i", 0.3369, 0, 0.6295], ["As", "4i", 0.2128, 0, 0.2185], ["As", "4i", 0.4825, 0, 0.301]], "relaxed_in": "r²SCAN", "starting_structure": "a guess, made by putting other elements into another crystal's structure, and relaxing or resizing it with learned potentials"}, "values": {"plasma_frequency_eV": 2.0, "rms_fermi_velocity_1e5_m_per_s": 4.34, "resistivity_times_mean_free_path_1e-16_ohm_m2": 58.4, "lowest_plasma_frequency_eV": 1.53, "highest_plasma_frequency_eV": 2.21, "resistivity_times_mean_free_path_along_best_axis_1e-16_ohm_m2": 47.5, "resistivity_times_mean_free_path_along_worst_axis_1e-16_ohm_m2": 93.2}, "ground_state": {"method": "r²SCAN", "program": "dft", "energy_above_hull_meV_per_atom": 113, "magnetic_order": "none"}, "notes_on_the_results": {"notes": ["The plasma frequency is 2.21 eV at 4° from the normal to the ab plane, 2.18 along b and 1.53 at 4° from a, with a root mean square of 2.00. On their own k-mesh, these sums have 0.16 states per eV and atom at the Fermi level.", "The resistivity times λ is 47.5 × 10⁻¹⁶ Ω m² along b, 51.0 at 7° from the normal to the ab plane and 93.2 at 7° from a, with a harmonic mean of 58.4."]}, "run_times": {"this_property": ["r²SCAN single point with band energies, 3 runs (9 atoms, 240 k-points): from 11 s (bands at 121 k-points) to 30 s (bands at 352 k-points) on 16 vCPUs (Intel Xeon), summing to 61 s.", "BoltzTraP2, band interpolation and Boltzmann transport, 2 runs (9 atoms, 3 bands): 4 s (121 irreducible k-points) and 4 s (352 irreducible k-points) on 4 vCPUs (AMD EPYC).", "Together these used 17 vCPU-minutes."]}}